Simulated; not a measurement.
{"film": "amorphous Ga–Zn oxide (Ga:Zn = 1:5)", "defect": "one H in an oxygen vacancy", "series": "Single H atoms in oxygen vacancies in amorphous Ga–Zn oxide (Ga:Zn = 1:5), from site to site", "method": "Plane-wave PAW DFT in our DFT code, at the one k-point (¼, ¼, ¼) and at the film's own fixed lattice. r²SCAN found the structures, with the middle of a smooth cutoff at 330 eV in the searches and then at 540 eV. HSE06, DD-PBE0 and HISS are single points at those structures, at 510 eV. DD-PBE0 has 1/ε∞ = 0.288 of exact exchange, by the film's calculated ε∞, and HISS is a double range-separated hybrid. An even number of electrons was relaxed without spin, and then tested for a lower magnetic state in r²SCAN, but in the hybrids only at saddles with a narrow gap. \"HSE06, relaxed\" is no single point, but has each structure converged again in HSE06. At each charge DFT relaxed starting structures about the site, and for a full shell that stayed there a learned potential proposed more. The lowest form at the site was taken, which needn't be the lowest in the cell. Where hops were searched, it then settled, step by step, into any lower minimum that it reaches with its electrons kept, either over less than 0.2 eV or, if that minimum is no hop away, by a way no higher than its lowest hop. Values are for the settled form unless they say otherwise. Only forms with the H on metal were searched, and a hydroxyl beside trapped electrons may lie lower. Further electrons count as the defect's if a metal within 4.2 Å of the H has a good share of them, so their trap may be a new bond beside it. Some starts at −1 moved metals or an O by 1 to 3 Å to make room for one, and how fast such a form arises is unknown. The learned potential followed up only the first round of those starts, and only where that gave a new or lower form. A hop moves an O or H by over 1.5 Å to another site, or changes what an H is bonded to. It keeps any trapped electrons at every minimum and saddle on its way, and in r²SCAN has a barrier back of at least 0.15 eV. Its barrier is r²SCAN's highest saddle over the start, with no zero-point energy or correction for images. Where it has several, those within 0.1 eV of that one were tested too, and some lower ones, as where its prefactor is large. Its rate adds the waiting time over any of them that lengthens the wait by a quarter or more in some method. An untested one may still be the slowest. A rate is along that one way, and counts no time in any minimum but the start. A hop's end may fall further. A single hop may be undone, so these aren't the activation energies of diffusion. Climbing-image nudged elastic bands (NEBs) ran towards the likeliest neighbouring minima. A saddle was sought at each hump, and any that converged was relaxed down both sides, until saddles, or NEBs with no hump, joined the two ends, or a few rounds had run. The lowest hops found are given, with each sort of end in turn. Rates are from harmonic transition-state theory with quantum modes and no thermal expansion, times Skodje and Truhlar's tunnelling factor for a parabolic barrier. A prefactor is one saddle's rate divided by exp(−barrier/kT), so it includes the zero-point energy, which the barrier leaves out. Every method's rate has r²SCAN's prefactor, in which any other mode within 15 cm⁻¹ of zero counts as 15. The modes are the whole cell's, at the lower cutoff. Structures and charges are r²SCAN's. In, Ga and Zn count as bonded to O within 2.65, 2.35 and 2.5 Å, and to H within 2.45, 2.2 and 2.25. A bond to O is broken or made if it passes that by 0.15 Å on both sides. Coordinates are in Å from the O, the vacant site, the H or the middle of two H.", "film's_making": "The film is modelled by 7 cubic, periodic and stoichiometric cells of 150 atoms, with no surface and no hydrogen of their own. A learned potential cooled each from a melt, at 30 K/ps from 1,900 to 700 K, at no pressure. Most compositions were cooled more slowly, but those like this one then tend to crystallise. 1 more of this film's cells was dropped for beginning to crystallise. r²SCAN relaxed the cells to zero pressure, though a cube keeps a shear stress of about 1 GPa, and aged them: it put a vacancy (neutral, and +2) or a proton at each O, or a hydride beside each metal atom, relaxed, undid that and relaxed again, and kept any form that was over 0.04 eV lower with no O–O or metal–metal bond. A wider search can still find lower ones. A sputtered or ALD film isn't made so, and its structure may differ.", "known_errors": "At 34 sites r²SCAN's search was repeated with twice the effort and another seed. Of their 50 lowest barriers, 37 stayed within 0.05 eV. The rest moved by a median of 24%, and three several-fold, mostly as the defect began in another form. At the full cutoff and with opposite finite differences, 12 hops' r²SCAN prefactors moved by 0.08 of a decade (root mean square; 20%), but the harmonic approximation itself wasn't tested. Converged again in cells eight times as large, in r²SCAN at the lower cutoff, 61 barriers moved by 0.10 eV (root mean square; 12% of their mean), and most where the defect rearranges the film widely. Nine more had saddles whose filled level lay over r²SCAN's conduction edge or within 0.3 eV of it, and at least four of those ionised. Even with their electrons kept at the defect, the nine fell by 25% on average (17% in HSE06 at those structures), and two by over 75%. At the same structures, 31 r²SCAN barriers differed in VASP by 0.05 eV (root mean square; 6%). Against the RPA at the same structures, 36 barriers of defects with H were on average 12% lower in r²SCAN, and 7 to 8% in HSE06 and DD-PBE0, while HISS's scattered by 12%. For 24 of bare vacancies, the root mean square difference was 5% in HSE06 and DD-PBE0, 10% in r²SCAN and 14% in HISS.", "lab_check": "We found no measured barrier or rate that is known to be this defect's, so these values are unchecked. Models of films' anneals and transistors' drift that were built on like calculations have missed their tests against measurements.", "cell": {"atoms": "Ga12 Zn60 O78", "side_Å": 12.29, "film's_density_g/cm³": 5.27}, "site": "cell 7, site 131 (GaZn3), an O that was chosen at random, apart from its cell's others", "charges": [{"charge": "+1", "start": {"vacant_O_site_in_the_perfect_film": {"its_metals_(and_how_many_O_each_has)": "Ga at 1.82 Å (4 O), Zn at 1.96 Å (4 O), Zn at 2.02 Å (4 O), Zn at 2.38 Å (4 O)", "Bader_charge_e": -1.3, "electron's_potential_energy_over_the_mean_at_O_eV": -0.24}, "hydrogen_is": "H on metal", "hydrogen": [{"nearest_O_Å": 2.781, "its_metals": "Ga at 1.61 Å (3 O), Zn at 1.76 Å (3 O)", "Bader_charge_e": -0.42}]}, "search": "36 relaxations at neighbouring places, 30 NEBs and 38 saddles", "hops": [{"hop": "from H on metal to a hydroxyl", "saddles_on_the_way": 1, "H_moves_Å": [1.82], "film's_change": {"furthest_move": "Zn by 1.08 Å", "move_over_0.5_Å": "3 Zn", "bonds_broken": "2 Zn–O", "bonds_made": "2 Zn–O"}, "saddle": {"its_unstable_mode_moves_most": "H", "hydrogen": [{"nearest_O_Å": 1.417, "next_O_Å": 2.91, "between_those_O_Å": 3.01, "nearest_O's_metals": "Ga at 1.93 Å (4 O), Ga at 1.96 Å (4 O), Zn at 2.18 Å (4 O)", "its_metals": "Zn at 1.95 Å (3 O), Ga at 2.07 Å (3 O)", "Bader_charge_e": 0.07}], "atoms_within_3.5_Å_of_the_moving_H_xyz": "H 0.00 0.00 0.00; O -0.10 -0.99 -1.00; Zn -1.40 0.82 1.09; Ga 1.16 1.25 1.17; Ga 0.35 0.12 -2.51; Zn 0.20 -2.58 0.46; O 1.72 1.17 -2.03; Ga -1.71 -2.01 -1.49; O -2.89 -0.43 0.85; O 2.91 0.91 0.51; O -1.14 1.21 -2.66; O -2.06 2.37 -0.08; O -0.35 -2.38 2.30; O -1.74 -3.02 0.07; O 1.26 1.18 3.04", "imaginary_wavenumber_cm⁻¹": 1290}, "end": {"hydrogen_is": "a hydroxyl", "hydrogen": [{"nearest_O_Å": 0.977, "next_O_Å": 2.84, "between_those_O_Å": 2.94, "nearest_O's_metals": "Ga at 1.92 Å (4 O), Ga at 1.92 Å (4 O)", "Bader_charge_e": 0.57}], "trapped_electrons": {"of_the_highest_filled_level": "Ga with 3 O has 18% (and gains 0.78 e), Zn with 3 O has 13% (and gains 0.38 e)", "closest_of_those_metals": "Ga–Zn at 2.47 Å, against 3.10 in the perfect film"}}, "end_over_the_start_eV": {"r²SCAN": 0.28, "HSE06": 0.23, "DD-PBE0": 0.26, "HISS": 0.37, "HSE06, relaxed": 0.23}, "barrier_eV": {"r²SCAN": 1.11, "HSE06": 1.18, "DD-PBE0": 1.24, "HISS": 1.45, "HSE06, relaxed": 1.17}, "barrier's_range_across_methods": {"eV": 0.34, "percent_of_their_mean": 28}, "zero-point_change_eV": -0.13, "rates": {"100 °C": {"prefactor_THz": 1800.0, "log10_of_the_rate_per_second": {"r²SCAN": 0.3, "HSE06": -0.6, "DD-PBE0": -1.5, "HISS": -4.4, "HSE06, relaxed": -0.6}, "range_in_decades": 4.6, "H's_rate_over_D's": 4.7}, "250 °C": {"prefactor_THz": 410.0, "log10_of_the_rate_per_second": {"r²SCAN": 3.9, "HSE06": 3.3, "DD-PBE0": 2.7, "HISS": 0.6, "HSE06, relaxed": 3.3}, "range_in_decades": 3.3, "H's_rate_over_D's": 2.4}, "400 °C": {"prefactor_THz": 230.0, "log10_of_the_rate_per_second": {"r²SCAN": 6.1, "HSE06": 5.6, "DD-PBE0": 5.1, "HISS": 3.5, "HSE06, relaxed": 5.6}, "range_in_decades": 2.6, "H's_rate_over_D's": 1.9}}}, {"hop": "from H on metal to a hydroxyl", "saddles_on_the_way": 1, "H_moves_Å": [2.55], "film's_change": {"furthest_move": "Zn by 0.81 Å", "move_over_0.5_Å": "2 Zn and 1 O", "bonds_broken": "2 Zn–O", "bonds_made": "2 Zn–O"}, "saddle": {"its_unstable_mode_moves_most": "H", "hydrogen": [{"nearest_O_Å": 1.516, "its_metals": "Ga at 1.71 Å (3 O)", "Bader_charge_e": 0.04}], "atoms_within_3.5_Å_of_the_moving_H_xyz": "H 0.00 0.00 0.00; O 0.66 -0.01 -1.37; Ga 0.42 0.41 1.61; Ga -0.64 -1.09 -2.08; O 2.24 0.09 0.96; Zn -2.28 -0.14 1.60; O -1.02 -2.44 -0.88; O 0.91 2.28 1.47; O -2.12 0.04 -2.16; Zn 0.82 1.80 -2.41; Zn 2.46 -0.54 -1.87; Ga 2.48 1.93 0.45; Ga -2.28 1.73 -1.42; O -2.94 1.29 0.32; O -0.83 2.72 -1.87; O 0.44 0.16 3.44; O 2.04 2.59 -1.15", "imaginary_wavenumber_cm⁻¹": 1128}, "end": {"hydrogen_is": "a hydroxyl", "hydrogen": [{"nearest_O_Å": 1.001, "next_O_Å": 1.65, "between_those_O_Å": 2.62, "nearest_O's_metals": "Ga at 1.87 Å (4 O), Zn at 1.94 Å (4 O), Zn at 2.28 Å (4 O)", "Bader_charge_e": 0.64}], "trapped_electrons": {"of_the_highest_filled_level": "Ga with 3 O has 21% (and gains 0.79 e), Zn with 3 O has 16% (and gains 0.38 e)", "closest_of_those_metals": "Ga–Zn at 2.44 Å, against 3.10 in the perfect film"}}, "end_over_the_start_eV": {"r²SCAN": -0.17, "HSE06": -0.22, "DD-PBE0": -0.2, "HISS": -0.15, "HSE06, relaxed": -0.23}, "barrier_eV": {"r²SCAN": 1.35, "HSE06": 1.45, "DD-PBE0": 1.52, "HISS": 1.69, "HSE06, relaxed": 1.45}, "barrier's_range_across_methods": {"eV": 0.34, "percent_of_their_mean": 23}, "zero-point_change_eV": -0.12, "rates": {"100 °C": {"prefactor_THz": 13000.0, "log10_of_the_rate_per_second": {"r²SCAN": -2.1, "HSE06": -3.5, "DD-PBE0": -4.4, "HISS": -6.7, "HSE06, relaxed": -3.5}, "range_in_decades": 4.6, "H's_rate_over_D's": 3.2}, "250 °C": {"prefactor_THz": 4700.0, "log10_of_the_rate_per_second": {"r²SCAN": 2.7, "HSE06": 1.7, "DD-PBE0": 1.1, "HISS": -0.6, "HSE06, relaxed": 1.7}, "range_in_decades": 3.3, "H's_rate_over_D's": 2.1}, "400 °C": {"prefactor_THz": 3100.0, "log10_of_the_rate_per_second": {"r²SCAN": 5.4, "HSE06": 4.6, "DD-PBE0": 4.1, "HISS": 2.8, "HSE06, relaxed": 4.6}, "range_in_decades": 2.6, "H's_rate_over_D's": 1.8}}, "notes": ["Its prefactor is unusually large, as the modes are much softer at the saddle. The harmonic rate may be too high."]}, {"hop": "H moves among the metals", "saddles_on_the_way": 1, "H_moves_Å": [2.69], "film's_change": {"furthest_move": "O by 1.43 Å", "move_over_0.5_Å": "4 O, 2 Zn and 1 Ga", "bonds_broken": "5 Zn–O", "bonds_made": "1 Ga–O and 5 Zn–O"}, "saddle": {"its_unstable_mode_moves_most": "H", "hydrogen": [{"nearest_O_Å": 2.303, "its_metals": "Zn at 1.60 Å (3 O)", "Bader_charge_e": -0.4}], "atoms_within_3.5_Å_of_the_moving_H_xyz": "H 0.00 0.00 0.00; Zn -0.11 -1.57 -0.25; O -0.28 1.03 2.04; Ga 1.14 1.81 1.24; Zn -2.10 1.07 0.84; O -0.87 -1.33 -2.06; O 2.40 1.17 0.03; Zn -0.20 -1.07 2.54; O -1.09 -2.26 1.40; O 0.95 1.22 -2.62; Ga -0.44 0.15 -3.10; O 1.70 -1.35 2.54; O 1.29 -3.09 -0.14"}, "end": {"hydrogen_is": "H on metal", "hydrogen": [{"nearest_O_Å": 2.47, "its_metals": "Zn at 1.61 Å (3 O), Ga at 1.87 Å (4 O)", "Bader_charge_e": -0.43}]}, "end_over_the_start_eV": {"r²SCAN": 1.61, "HSE06": 1.63, "DD-PBE0": 1.67, "HISS": 1.83, "HSE06, relaxed": 1.63}, "barrier_eV": {"r²SCAN": 2.05, "HSE06": 2.11, "DD-PBE0": 2.16, "HISS": 2.35, "HSE06, relaxed": 2.1}, "barrier's_range_across_methods": {"eV": 0.3, "percent_of_their_mean": 14}, "notes": ["It has no rates, as the start or the saddle has another imaginary mode, or the saddle none."]}]}], "note_on_the_runs": "A run of rough relaxations has up to four, with the time of all and the steps of the longest.", "run_times": ["rough r²SCAN relaxations of a search, in our DFT code, 9 runs (150 atoms): 573 to 1,551 s each on 4 vCPUs (AMD EPYC, Intel Xeon).", "rough r²SCAN bands, with their saddles and descents, in our DFT code, 30 runs (150 atoms): 212 to 2,954 s each on 4 vCPUs (AMD EPYC, Intel Xeon).", "r²SCAN saddle search and single point, in our DFT code, 3 runs (150 atoms): 374 to 569 s each on 8 vCPUs (Intel Xeon).", "single points in HSE06, DD-PBE0, HISS, with the search for lower states, in our DFT code, 6 runs (150 atoms): 37 to 63 s each on one H100.", "HSE06 saddle search and single point, in our DFT code, 3 runs (150 atoms): 27 to 39 s each on one H100.", "r²SCAN relaxation and single point, in our DFT code, 3 runs (150 atoms): 146 to 296 s each on 8 vCPUs (AMD EPYC, Intel Xeon).", "HSE06 relaxation and single point, in our DFT code, 3 runs (150 atoms): 22 to 32 s each on one H100.", "the whole cell's rough r²SCAN force constants, by finite differences, in our DFT code, 4 runs (150 atoms): 152 to 171 s each on one H100."]}